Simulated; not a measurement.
{"formula": "Ta5V5Ga6", "space_group": "Pm", "property": "Bader charges", "method": {"name": "r²SCAN, with Bader's analysis of the density", "program": "our DFT code", "known_error": "In our tests on over 100 crystals, our DFT code's and VASP's mean charges of an element differed by 0.01 e in the median, and by about 0.3 e at most, in perchlorates, where our DFT code's match a calculation with all the electrons."}, "notes": ["Sites are numbered by element in the order of the structure's list, and are given only where an element's atoms differ by 0.05 e or more.", "A Bader charge is not an oxidation state: in a salt it's usually smaller, and in an alloy it also counts how the atoms share the space.", "Our own script averages the atoms' charges, and gives any maximum of the density on a bond between two like atoms of a non-metal or metalloid to those atoms.", "Electrons between the atoms, as in an electride, count as an atom's unless the density has a maximum there.", "The values leave out spin–orbit coupling.", "The remaining notes are on the crystal's structure and ground state.", "r²SCAN can give a metal moments that are too large, or that the real one lacks, and can choose the wrong order."], "values": {"mean_charges_e": {"Ta": 0.56, "V": 0.72, "Ga": -1.06}, "charges_of_unlike_sites_e": {"Ta1": 0.56, "Ta2": 0.56, "Ta3": 0.59, "Ta4": 0.56, "Ta5": 0.54, "V1": 0.78, "V2": 0.7, "V3": 0.7, "Ga1": -1.08, "Ga2": -1.0, "Ga3": -1.08, "Ga4": -1.11, "Ga5": -1.07, "Ga6": -1.05}, "mean_basin_volumes_Å3": {"Ta": 17.1, "V": 11.4, "Ga": 16.8}}, "structure": {"cell": {"a": 7.323, "b": 4.978, "c": 7.596, "beta": 118.59}, "sites": [["Ta", "1a", 0, 0, 0], ["Ta", "1a", 0.2115, 0, 0.7573], ["Ta", "1a", 0.4568, 0, 0.2455], ["Ta", "1b", 0.1973, 0.5, 0.2493], ["Ta", "1b", 0.4059, 0.5, 0.0005], ["V", "1b", 0.9462, 0.5, 0.7517], ["V", "2c", 0.5335, 0.2499, 0.6671], ["V", "2c", 0.8675, 0.2493, 0.3276], ["Ga", "1a", 0.2044, 0, 0.4027], ["Ga", "1a", 0.6203, 0, 0.9988], ["Ga", "1a", 0.8042, 0, 0.5991], ["Ga", "1b", 0.1933, 0.5, 0.6001], ["Ga", "1b", 0.6088, 0.5, 0.408], ["Ga", "1b", 0.7907, 0.5, 0.995]], "relaxed_in": "r²SCAN", "starting_structure": "a guess, made by putting other elements into another crystal's structure, and relaxing or resizing it with learned potentials"}, "ground_state": {"method": "r²SCAN", "program": "our DFT code", "energy_above_hull_meV_per_atom": 15, "magnetic_order": "antiferromagnetic"}, "notes_on_the_results": {"notes": ["The remaining notes are on the crystal's structure and ground state.", "The crystal's relaxation began in space group Amm2 with 16 atoms in the primitive cell, and didn't keep that symmetry."]}, "run_times": {"this_property": ["Our DFT code, r²SCAN single point with Bader charges (32 atoms, 180 k-points, spin-polarised): 6.3 min on 16 vCPUs (AMD EPYC)."]}}